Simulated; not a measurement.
{"series": "Pairs of N on a site of O with a defect on a site of In in bixbyite In2O3, at the charge +4", "what_changes": "the partner", "about": "These values are gathered from the members' own records, and the series may have further members that aren't given here. A pair of members is compared in the methods that have both. The methods disagree on it if two put it in opposite orders, each by more than any stated margin, and it's otherwise too close to tell if one is within that margin. Signs are counted likewise. A percentage is null where the mean size is within the margin. Agreement between methods doesn't show that they're right.", "quantities": [{"quantity": "the relaxation volume with the Fermi level tied to the conduction band's edge, in Å³", "methods_and_checks": ["Plane-wave PAW DFT, from supercells' stresses, with each method on its own lattice. Against measurements, and as a share of their mean size, HSE06 missed the volumes of 12 dopants in Si, Ge, GaAs and diamond by 20% on average, the pressure shifts of 16 levels in Si, Ge, GaAs and InP by 19%, and the traceless dipoles of 6 defects in Si and diamond by 26%, with every clear sign right. Most of those levels' shifts are largely the band's own. No other host was checked, and so no oxide or nitride."], "members": [{"member": "Si on a site of In", "note": "This volume probably depends on the supercell.", "HSE06": 34.1, "DD-r²SCAN": 32.1, "r²SCAN": 32.1}, {"member": "W on a site of In", "note": "In the search this pair lay above its separated parts at every Fermi level, so it isn't bound, and would last only while they can't move. This volume probably depends on the supercell.", "HSE06": 32.4, "DD-r²SCAN": 30.8, "r²SCAN": 30.6}, {"member": "Zn on a site of In", "note": "This volume probably depends on the supercell.", "HSE06": 40.8, "DD-r²SCAN": 38.3, "r²SCAN": 38.2}, {"member": "a vacancy of In", "note": "This volume probably depends on the supercell.", "HSE06": 37.2, "DD-r²SCAN": 34.8, "r²SCAN": 34.7}], "agreement": {"margin": 0.7, "all methods": {"on_each_member's_sign": {"agree": 4, "disagree": 0}, "on_each_pair's_order": {"agree": 6, "disagree": 0}}, "DD-r²SCAN against HSE06": {"on_each_member's_sign": {"agree": 4, "disagree": 0}, "on_each_pair's_order": {"agree": 6, "disagree": 0}, "mean_difference": -2.13, "mean_absolute_difference_as_percent_of_the_mean_size": 5.9, "mean_absolute_difference_in_changes_between_members_as_percent_of_their_mean_size": 11.0}, "r²SCAN against HSE06": {"on_each_member's_sign": {"agree": 4, "disagree": 0}, "on_each_pair's_order": {"agree": 6, "disagree": 0}, "mean_difference": -2.22, "mean_absolute_difference_as_percent_of_the_mean_size": 6.2, "mean_absolute_difference_in_changes_between_members_as_percent_of_their_mean_size": 10.2}}}]}